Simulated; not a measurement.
{"series": "Thermal ALD on tetragonal MoSi₂(110) with Si3H8", "what_changes": "the metal's precursor", "about": "These values are gathered from the members' own records, and the series may have further members that aren't given here. A pair of members is compared in the methods that have both. The methods disagree on it if two put it in opposite orders, each by more than any stated margin, and it's otherwise too close to tell if one is within that margin. Signs are counted likewise. A percentage is null where the mean size is within the margin. Agreement between methods doesn't show that they're right.", "quantities": [{"quantity": "the lowest temperature at which the film grows, limited or not, in K", "methods_and_checks": ["Our own mean-field simulations of thermal ALD on one face of the film, every 25 °C from 50 to 650 °C, with rate constants from plane-wave DFT: rev-vdW-DF2's structures and vibrations, and each functional's single points. The model has only the film's own surface and buries free carbon only where a quantity says so, so it can miss the decomposition that ends a real window. It assumes that by-products never return, so that an uphill cycle can run, that a dose of Si or B limits itself, and that just one layer of a compound film can react in a cycle, and mixes freely. It also assumes that H and a co-reactant's own species don't crowd the precursor's, though in DFT's layers they do. Many windows rest on that, so a note gives rev-vdW-DF2's value with shared crowding where it differs. Each cycle has its own list of steps, whose choice can change a carbon-bearing precursor's growth hundreds of times, and decide whether there is any. A full layer can jam, since a step's products need their whole size in it, which can give a false lack of growth. Growth can be very sensitive to those sizes: making one residue 7% smaller cut one cycle's a hundredfold, and giving fragments that differ only in H their own sizes, in place of one, moved some onsets by over 200 K, in several functionals alike. Growth counts as the film's where it's near its composition, the precursor doesn't go on depositing with its residues, and no one foreign solid stays favoured, with over one atom a nm² of its foreign elements on the face, through all the doses (in unlimited growth, the precursor's) of the last cycle, or of most of the last ones where they swing. One usually is after some dose, so a real film may be impure. Growth doesn't count as self-limited where a longer dose of the precursor, or of a co-reactant with Al or Zn, was found to raise the deposit steeply, to several layers. All four functionals put every checked deposition from a halide, a carbonyl or RuO4 too far uphill, by about half of its enthalpy's mean size, so a lack of growth, or etching, may be false even where they agree. This model missed our pass mark against published processes (70% of each outcome right, and temperatures within 50 K, better than guessing their median and 75% in order). So did an earlier version, whose cases guided its changes. It ran at its own doses, on flat faces, and is fitted to no case, but wasn't built blind to any. Growth counted, self-limited or not, at any temperature that the paper tried, unless one foreign solid stayed favoured. The figures are rev-vdW-DF2's. Its new cases are too few for a pass. Of 6 processes that grew the metal, it grew it in 3, but all of those are just old cases with one more dose. In 6 that grew an oxide or a nitride, it grew no metal, but nothing else either. For 7 precursors, its temperatures of decomposition were a mean 219 K from the published ones (42% of the absolute temperature; +162 K with its sign), or 120 K (23%; +40 K) if their carbon can become graphite, against 85 K for guessing their median. Many of the published ones are only upper bounds, and one is disputed. On the old cases, which are no test of the changes, it grew the metal in 19 of the 24 that did (RPBE in 4, and rev-vdW-DF2 in 2 if every adsorbate crowds every other), and wrongly in 3 of the 11 that didn't. It was off by 78 K (16%; +58 K) in 18 lowest reported temperatures of growth, against 47 K for guessing, and by 267 K (50%; +255 K) in 8 of decomposition, or 126 K (24%; +37 K) with graphite, against 86 K. Temperatures outside 50 to 650 °C count as those ends, and without graphite 9 of the 15 precursors didn't decompose below 650 °C. Most of the processes that grew the metal burn the ligands of Ru, Rh or Ir, and none confirms the model's growth from a chloride, or of a silicide or an aluminide. The model also missed our pass mark on published processes for Co, Cu, Ni, Pt, W and four nitrides, with no silicide or aluminide among them. They were listed beforehand, but the model was then changed after runs on closely related cycles, and a few weren't calculated. In rev-vdW-DF2 it grew the metal in 13 of 15 that did (7 if every adsorbate crowds every other, and 4 in RPBE), though two of those were only a Cu precursor's own decomposition. The count stayed at 13 until more of nitrogen's steps were added, which made it 14, but that came after these results had been seen, so the gain is no test. It grew the metal in just 2 of 12 more that had been set aside as poorer tests. It grew a conducting nitride in 2 of 10 that did, and only from 450 °C. Of 28 that gave an oxide, another nitride or nothing, it wrongly grew the conductor in 11 (4 with that crowding), and nothing in 14. With O₂ or O₃ as the only co-reactant, all 12 processes of Co, Cu, Ni and W really gave oxides, but it gave the metal in 7. It was off by a mean 122 K (23% of the absolute temperature; +89 K with its sign) in 11 lowest reported temperatures of growth, most of all on the nitrides, against 79 K for guessing their median. In 11 temperatures of decomposition, many only bounds and none on Cu or Ni, it was off by 264 K (51%; +264 K), or 135 K (26%; +84 K) with graphite, against 66 K. Those figures count as 650 °C the 2 that didn't grow below that, and the 7 that didn't decompose (1 with graphite)."], "members": [{"member": "Mo((CH3)3CN)2(N(CH3)2)2", "note": "None up to 923 K in rev-vdW-DF2, r²SCAN+rVV10, optB88-vdW and RPBE. Any metal from the precursor by itself grows at this compound face's rates, though it would soon cover the face, so such growth may be false. The precursor's carbon has no sink in the model's main runs, so any that stays shuts the face, and limits the growth by assumption. A lack of deposition by the precursor alone, or a window's upper end, is therefore no sign that it's stable. In the other limit, if its carbon can also become graphite with no barrier, which may be too easy, the precursor alone first goes on depositing at 400 °C in rev-vdW-DF2. Near or below the simulated amounts of N*, DFT's layers rebuild the face or react, so their saturation is unsure, and a real face may go on reacting."}, {"member": "Mo(C6H6)2", "note": "None up to 923 K in rev-vdW-DF2, r²SCAN+rVV10, optB88-vdW and RPBE. The precursor's carbon has no sink in the model's main runs, so any that stays shuts the face, and limits the growth by assumption. A lack of deposition by the precursor alone, or a window's upper end, is therefore no sign that it's stable. In the other limit, if its carbon can also become graphite with no barrier, which may be too easy, the precursor alone first goes on depositing at 475 °C in rev-vdW-DF2."}, {"member": "Mo(CO)6", "note": "None up to 923 K in rev-vdW-DF2, r²SCAN+rVV10, optB88-vdW and RPBE. The cycles already deposit from 498 K in rev-vdW-DF2 (solid C), 523 K in r²SCAN+rVV10 (solid C) and 498 K in optB88-vdW (solid C), and only the favouring of that solid keeps this from counting. How much of it would form wasn't calculated. Any metal from the precursor by itself grows at this compound face's rates, though it would soon cover the face, so such growth may be false. The precursor's carbon has no sink in the model's main runs, so any that stays shuts the face, and limits the growth by assumption. A lack of deposition by the precursor alone, or a window's upper end, is therefore no sign that it's stable. Growth counts as self-limited at 400 °C in r²SCAN+rVV10, though it's unlimited at a lower temperature. Only thresholds tell the two apart, so it may still rise in step with the dose. In rev-vdW-DF2 at 400 °C a dose converts or removes nearly all of the main solid in the one layer within reach, so with a deeper reach it might go on."}, {"member": "Mo(N(CH3)2)4", "note": "None up to 923 K in rev-vdW-DF2, r²SCAN+rVV10, optB88-vdW and RPBE. The cycles already deposit from 498 K in rev-vdW-DF2 (solid C), 523 K in r²SCAN+rVV10 (solid C) and 473 K in optB88-vdW (solid C), and only the favouring of that solid keeps this from counting. How much of it would form wasn't calculated. Any metal from the precursor by itself grows at this compound face's rates, though it would soon cover the face, so such growth may be false. The precursor's carbon has no sink in the model's main runs, so any that stays shuts the face, and limits the growth by assumption. A lack of deposition by the precursor alone, or a window's upper end, is therefore no sign that it's stable. Only thresholds tell the two apart, so it may still rise in step with the dose."}, {"member": "Mo(PF3)6", "note": "None up to 923 K in rev-vdW-DF2, r²SCAN+rVV10, optB88-vdW and RPBE."}, {"member": "MoBr4", "note": "With shared crowding, 648 K. Any metal from the precursor by itself grows at this compound face's rates, though it would soon cover the face, so such growth may be false. That rate is an upper bound, and the pressure can be several powers of ten off, so any etching, onset or end of growth there is unsure.", "rev-vdW-DF2": 598.0, "r²SCAN+rVV10": 648.0, "optB88-vdW": 523.0, "RPBE": 473.0}, {"member": "MoCl4", "note": "With shared crowding, 523 K. That rate is an upper bound, and the pressure can be several powers of ten off, so any etching, onset or end of growth there is unsure.", "rev-vdW-DF2": 448.0, "r²SCAN+rVV10": 523.0, "optB88-vdW": 448.0, "RPBE": 423.0}, {"member": "MoCl5", "note": "None up to 923 K in RPBE. With shared crowding, 473 K. At 375 °C rev-vdW-DF2 favours solid MoCl2 after MoCl5, by 0.45 eV an atom. The model keeps such atoms on top, for another dose to remove, so a real film may be less pure, or that solid. MoCl4 leaves as fast as its vapour pressure in the model allows at 50 to 75 °C in optB88-vdW. That rate is an upper bound, and the pressure can be several powers of ten off, so any etching, onset or end of growth there is unsure. Up to 400 °C the film is etched as MoCl4 in only some functionals (375 to 400 °C in RPBE), so that may be their error.", "rev-vdW-DF2": 598.0, "r²SCAN+rVV10": 748.0, "optB88-vdW": 598.0}, {"member": "MoF5", "note": "Any metal from the precursor by itself grows at this compound face's rates, though it would soon cover the face, so such growth may be false. That rate is an upper bound, and the pressure can be several powers of ten off, so any etching, onset or end of growth there is unsure.", "rev-vdW-DF2": 373.0, "r²SCAN+rVV10": 423.0, "optB88-vdW": 348.0, "RPBE": 398.0}, {"member": "MoF6", "note": "With shared crowding, 373 K. The model keeps such atoms on top, for another dose to remove, so a real film may be less pure, or that solid. That rate is an upper bound, and the pressure can be several powers of ten off, so any etching, onset or end of growth there is unsure. Near or below the simulated amounts of F*, DFT's layers rebuild the face or react, so their saturation is unsure, and a real face may go on reacting.", "rev-vdW-DF2": 348.0, "r²SCAN+rVV10": 523.0, "optB88-vdW": 348.0, "RPBE": 398.0}, {"member": "MoH2Cp2", "note": "None up to 923 K in rev-vdW-DF2, r²SCAN+rVV10, optB88-vdW and RPBE. As the precursor lands, a ligand already lets go of much of its hold on the metal, so its binding includes that, and its first barriers aren't those of the whole molecule. Whether a search finds such a form is partly chance, and can make similar precursors' binding differ by over 2 eV. The precursor's carbon has no sink in the model's main runs, so any that stays shuts the face, and limits the growth by assumption. A lack of deposition by the precursor alone, or a window's upper end, is therefore no sign that it's stable. In the other limit, if its carbon can also become graphite with no barrier, which may be too easy, the precursor alone first goes on depositing at 575 °C in rev-vdW-DF2."}, {"member": "MoI4", "note": "With shared crowding, 698 K. Any metal from the precursor by itself grows at this compound face's rates, though it would soon cover the face, so such growth may be false. MoI3 leaves as fast as its vapour pressure in the model allows at 400 to 475 °C in rev-vdW-DF2; 425 to 575 °C in r²SCAN+rVV10; 425 to 500 °C in optB88-vdW. That rate is an upper bound, and the pressure can be several powers of ten off, so any etching, onset or end of growth there is unsure. In rev-vdW-DF2 MoI4's dose is over 10,000 times its vapour pressure at 50 to 75 °C, so it would probably just condense there. The model doesn't let it, so any growth there may be false.", "rev-vdW-DF2": 598.0, "r²SCAN+rVV10": 673.0, "optB88-vdW": 548.0, "RPBE": 523.0}, {"member": "MoO2Br2", "note": "None up to 923 K in rev-vdW-DF2, r²SCAN+rVV10 and optB88-vdW. The cycles already deposit from 848 K in rev-vdW-DF2 (solid SiO2), 848 K in optB88-vdW (solid SiO2) and 723 K in RPBE (solid SiO2), and only the favouring of that solid keeps this from counting. How much of it would form wasn't calculated. MoO2Br or SiO leaves as fast as its vapour pressure in the model allows at 550 to 650 °C in rev-vdW-DF2; 500 and 550 to 650 °C in optB88-vdW; 425 to 550 °C in RPBE. That rate is an upper bound, and the pressure can be several powers of ten off, so any etching, onset or end of growth there is unsure.", "RPBE": 773.0}, {"member": "MoO2Cl2", "note": "None up to 923 K in rev-vdW-DF2, r²SCAN+rVV10 and optB88-vdW. The cycles already deposit from 848 K in rev-vdW-DF2 (solid SiO2), 848 K in optB88-vdW (solid SiO2) and 723 K in RPBE (solid SiO2), and only the favouring of that solid keeps this from counting. How much of it would form wasn't calculated. SiO leaves as fast as its vapour pressure in the model allows at 550 to 650 °C in rev-vdW-DF2; 550 to 650 °C in optB88-vdW; 425 to 550 °C in RPBE. That rate is an upper bound, and the pressure can be several powers of ten off, so any etching, onset or end of growth there is unsure. At 400 °C in RPBE the cycles don't settle, but swing, and their mean is given. Such swings need the model's uniform layer, and may not be real.", "RPBE": 773.0}, {"member": "MoOCl4", "note": "None up to 923 K in r²SCAN+rVV10 and RPBE. With shared crowding, 923 K. At 550 °C rev-vdW-DF2 favours solid MoO2 after MoOCl4, by 0.57 eV an atom; and SiO2 after Si3H8, by 1.32 eV an atom. The model keeps such atoms on top, for another dose to remove, so a real film may be less pure, or that solid. MoOCl3 or SiO leaves as fast as its vapour pressure in the model allows at 550 to 650 °C in rev-vdW-DF2; 50 and 550 to 650 °C in optB88-vdW; 425 to 525 °C in RPBE. That rate is an upper bound, and the pressure can be several powers of ten off, so any etching, onset or end of growth there is unsure.", "rev-vdW-DF2": 823.0, "optB88-vdW": 723.0}], "agreement": {"all methods but RPBE": {"on_each_member's_sign": {"agree": 7, "disagree": 0}, "on_each_pair's_order": {"agree": 16, "disagree": 0, "too_close_to_tell": 5}}, "all methods": {"on_each_member's_sign": {"agree": 7, "disagree": 0}, "on_each_pair's_order": {"agree": 15, "disagree": 0, "too_close_to_tell": 6}}, "optB88-vdW against rev-vdW-DF2": {"on_each_member's_sign": {"agree": 7, "disagree": 0}, "on_each_pair's_order": {"agree": 17, "disagree": 0, "too_close_to_tell": 4}, "mean_difference": -35.7, "mean_absolute_difference_as_percent_of_the_mean_size": 6.6, "mean_absolute_difference_in_changes_between_members_as_percent_of_their_mean_size": 24.7}, "r²SCAN+rVV10 against rev-vdW-DF2": {"on_each_member's_sign": {"agree": 6, "disagree": 0}, "on_each_pair's_order": {"agree": 10, "disagree": 0, "too_close_to_tell": 5}, "mean_difference": 95.8, "mean_absolute_difference_as_percent_of_the_mean_size": 19.4, "mean_absolute_difference_in_changes_between_members_as_percent_of_their_mean_size": 44.6}, "RPBE against rev-vdW-DF2": {"on_each_member's_sign": {"agree": 5, "disagree": 0}, "on_each_pair's_order": {"agree": 6, "disagree": 0, "too_close_to_tell": 4}, "mean_difference": -30.0, "mean_absolute_difference_as_percent_of_the_mean_size": 12.7, "mean_absolute_difference_in_changes_between_members_as_percent_of_their_mean_size": 62.1}}}, {"quantity": "the lowest temperature at which the precursor by itself goes on depositing its metal, or a carbide, nitride, oxide or phosphide of it, in K", "methods_and_checks": ["Our own mean-field simulations of thermal ALD on one face of the film, every 25 °C from 50 to 650 °C, with rate constants from plane-wave DFT: rev-vdW-DF2's structures and vibrations, and each functional's single points. The model has only the film's own surface and buries free carbon only where a quantity says so, so it can miss the decomposition that ends a real window. It assumes that by-products never return, so that an uphill cycle can run, that a dose of Si or B limits itself, and that just one layer of a compound film can react in a cycle, and mixes freely. It also assumes that H and a co-reactant's own species don't crowd the precursor's, though in DFT's layers they do. Many windows rest on that, so a note gives rev-vdW-DF2's value with shared crowding where it differs. Each cycle has its own list of steps, whose choice can change a carbon-bearing precursor's growth hundreds of times, and decide whether there is any. A full layer can jam, since a step's products need their whole size in it, which can give a false lack of growth. Growth can be very sensitive to those sizes: making one residue 7% smaller cut one cycle's a hundredfold, and giving fragments that differ only in H their own sizes, in place of one, moved some onsets by over 200 K, in several functionals alike. Growth counts as the film's where it's near its composition, the precursor doesn't go on depositing with its residues, and no one foreign solid stays favoured, with over one atom a nm² of its foreign elements on the face, through all the doses (in unlimited growth, the precursor's) of the last cycle, or of most of the last ones where they swing. One usually is after some dose, so a real film may be impure. Growth doesn't count as self-limited where a longer dose of the precursor, or of a co-reactant with Al or Zn, was found to raise the deposit steeply, to several layers. All four functionals put every checked deposition from a halide, a carbonyl or RuO4 too far uphill, by about half of its enthalpy's mean size, so a lack of growth, or etching, may be false even where they agree. This model missed our pass mark against published processes (70% of each outcome right, and temperatures within 50 K, better than guessing their median and 75% in order). So did an earlier version, whose cases guided its changes. It ran at its own doses, on flat faces, and is fitted to no case, but wasn't built blind to any. Growth counted, self-limited or not, at any temperature that the paper tried, unless one foreign solid stayed favoured. The figures are rev-vdW-DF2's. Its new cases are too few for a pass. Of 6 processes that grew the metal, it grew it in 3, but all of those are just old cases with one more dose. In 6 that grew an oxide or a nitride, it grew no metal, but nothing else either. For 7 precursors, its temperatures of decomposition were a mean 219 K from the published ones (42% of the absolute temperature; +162 K with its sign), or 120 K (23%; +40 K) if their carbon can become graphite, against 85 K for guessing their median. Many of the published ones are only upper bounds, and one is disputed. On the old cases, which are no test of the changes, it grew the metal in 19 of the 24 that did (RPBE in 4, and rev-vdW-DF2 in 2 if every adsorbate crowds every other), and wrongly in 3 of the 11 that didn't. It was off by 78 K (16%; +58 K) in 18 lowest reported temperatures of growth, against 47 K for guessing, and by 267 K (50%; +255 K) in 8 of decomposition, or 126 K (24%; +37 K) with graphite, against 86 K. Temperatures outside 50 to 650 °C count as those ends, and without graphite 9 of the 15 precursors didn't decompose below 650 °C. Most of the processes that grew the metal burn the ligands of Ru, Rh or Ir, and none confirms the model's growth from a chloride, or of a silicide or an aluminide. The model also missed our pass mark on published processes for Co, Cu, Ni, Pt, W and four nitrides, with no silicide or aluminide among them. They were listed beforehand, but the model was then changed after runs on closely related cycles, and a few weren't calculated. In rev-vdW-DF2 it grew the metal in 13 of 15 that did (7 if every adsorbate crowds every other, and 4 in RPBE), though two of those were only a Cu precursor's own decomposition. The count stayed at 13 until more of nitrogen's steps were added, which made it 14, but that came after these results had been seen, so the gain is no test. It grew the metal in just 2 of 12 more that had been set aside as poorer tests. It grew a conducting nitride in 2 of 10 that did, and only from 450 °C. Of 28 that gave an oxide, another nitride or nothing, it wrongly grew the conductor in 11 (4 with that crowding), and nothing in 14. With O₂ or O₃ as the only co-reactant, all 12 processes of Co, Cu, Ni and W really gave oxides, but it gave the metal in 7. It was off by a mean 122 K (23% of the absolute temperature; +89 K with its sign) in 11 lowest reported temperatures of growth, most of all on the nitrides, against 79 K for guessing their median. In 11 temperatures of decomposition, many only bounds and none on Cu or Ni, it was off by 264 K (51%; +264 K), or 135 K (26%; +84 K) with graphite, against 66 K. Those figures count as 650 °C the 2 that didn't grow below that, and the 7 that didn't decompose (1 with graphite)."], "members": [{"member": "Mo((CH3)3CN)2(N(CH3)2)2", "note": "No temperature can be given in rev-vdW-DF2, r²SCAN+rVV10 and RPBE. With shared crowding, 923 K. Any metal from the precursor by itself grows at this compound face's rates, though it would soon cover the face, so such growth may be false. The precursor's carbon has no sink in the model's main runs, so any that stays shuts the face, and limits the growth by assumption. A lack of deposition by the precursor alone, or a window's upper end, is therefore no sign that it's stable. In the other limit, if its carbon can also become graphite with no barrier, which may be too easy, the precursor alone first goes on depositing at 400 °C in rev-vdW-DF2. Near or below the simulated amounts of N*, DFT's layers rebuild the face or react, so their saturation is unsure, and a real face may go on reacting.", "optB88-vdW": 898.0}, {"member": "Mo(C6H6)2", "note": "No temperature can be given in rev-vdW-DF2, r²SCAN+rVV10, optB88-vdW and RPBE. The precursor's carbon has no sink in the model's main runs, so any that stays shuts the face, and limits the growth by assumption. A lack of deposition by the precursor alone, or a window's upper end, is therefore no sign that it's stable. In the other limit, if its carbon can also become graphite with no barrier, which may be too easy, the precursor alone first goes on depositing at 475 °C in rev-vdW-DF2."}, {"member": "Mo(CO)6", "note": "No temperature can be given in RPBE. Any metal from the precursor by itself grows at this compound face's rates, though it would soon cover the face, so such growth may be false. The precursor's carbon has no sink in the model's main runs, so any that stays shuts the face, and limits the growth by assumption. A lack of deposition by the precursor alone, or a window's upper end, is therefore no sign that it's stable.", "rev-vdW-DF2": 498.0, "r²SCAN+rVV10": 523.0, "optB88-vdW": 498.0}, {"member": "Mo(N(CH3)2)4", "note": "No temperature can be given in RPBE. Any metal from the precursor by itself grows at this compound face's rates, though it would soon cover the face, so such growth may be false. The precursor's carbon has no sink in the model's main runs, so any that stays shuts the face, and limits the growth by assumption. A lack of deposition by the precursor alone, or a window's upper end, is therefore no sign that it's stable.", "rev-vdW-DF2": 498.0, "r²SCAN+rVV10": 523.0, "optB88-vdW": 473.0}, {"member": "Mo(PF3)6", "note": "None up to 923 K in rev-vdW-DF2, r²SCAN+rVV10, optB88-vdW and RPBE."}, {"member": "MoBr4", "note": "None up to 923 K in r²SCAN+rVV10. Any metal from the precursor by itself grows at this compound face's rates, though it would soon cover the face, so such growth may be false. MoBr3 leaves as fast as its vapour pressure in the model allows at 400 °C in r²SCAN+rVV10. That rate is an upper bound, and the pressure can be several powers of ten off, so any etching, onset or end of growth there is unsure.", "rev-vdW-DF2": 798.0, "optB88-vdW": 798.0, "RPBE": 648.0}, {"member": "MoCl4", "note": "None up to 923 K in rev-vdW-DF2, r²SCAN+rVV10, optB88-vdW and RPBE."}, {"member": "MoCl5", "note": "None up to 923 K in rev-vdW-DF2, r²SCAN+rVV10, optB88-vdW and RPBE."}, {"member": "MoF5", "note": "None up to 923 K in r²SCAN+rVV10 and RPBE. Any metal from the precursor by itself grows at this compound face's rates, though it would soon cover the face, so such growth may be false. That rate is an upper bound, and the pressure can be several powers of ten off, so any etching, onset or end of growth there is unsure.", "rev-vdW-DF2": 698.0, "optB88-vdW": 698.0}, {"member": "MoF6", "note": "None up to 923 K in rev-vdW-DF2, r²SCAN+rVV10, optB88-vdW and RPBE. Near or below the simulated amounts of F*, DFT's layers rebuild the face or react, so their saturation is unsure, and a real face may go on reacting."}, {"member": "MoH2Cp2", "note": "No temperature can be given in rev-vdW-DF2, r²SCAN+rVV10, optB88-vdW and RPBE. As the precursor lands, a ligand already lets go of much of its hold on the metal, so its binding includes that, and its first barriers aren't those of the whole molecule. Whether a search finds such a form is partly chance, and can make similar precursors' binding differ by over 2 eV. The precursor's carbon has no sink in the model's main runs, so any that stays shuts the face, and limits the growth by assumption. A lack of deposition by the precursor alone, or a window's upper end, is therefore no sign that it's stable. In the other limit, if its carbon can also become graphite with no barrier, which may be too easy, the precursor alone first goes on depositing at 575 °C in rev-vdW-DF2."}, {"member": "MoI4", "note": "Any metal from the precursor by itself grows at this compound face's rates, though it would soon cover the face, so such growth may be false. MoI3 leaves as fast as its vapour pressure in the model allows at 400 to 475 °C in rev-vdW-DF2; 425 to 575 °C in r²SCAN+rVV10; 425 to 500 °C in optB88-vdW. That rate is an upper bound, and the pressure can be several powers of ten off, so any etching, onset or end of growth there is unsure. In rev-vdW-DF2 MoI4's dose is over 10,000 times its vapour pressure at 50 to 75 °C, so it would probably just condense there. The model doesn't let it, so any growth there may be false.", "rev-vdW-DF2": 648.0, "r²SCAN+rVV10": 748.0, "optB88-vdW": 648.0, "RPBE": 573.0}, {"member": "MoO2Br2", "note": "None up to 923 K in rev-vdW-DF2, r²SCAN+rVV10, optB88-vdW and RPBE. MoO2Br or SiO leaves as fast as its vapour pressure in the model allows at 550 to 575 °C in rev-vdW-DF2; 500 and 575 °C in optB88-vdW; 425 °C in RPBE. That rate is an upper bound, and the pressure can be several powers of ten off, so any etching, onset or end of growth there is unsure."}, {"member": "MoO2Cl2", "note": "None up to 923 K in rev-vdW-DF2, r²SCAN+rVV10, optB88-vdW and RPBE. SiO leaves as fast as its vapour pressure in the model allows at 550 °C in rev-vdW-DF2; 425 °C in RPBE. That rate is an upper bound, and the pressure can be several powers of ten off, so any etching, onset or end of growth there is unsure."}, {"member": "MoOCl4", "note": "None up to 923 K in rev-vdW-DF2, r²SCAN+rVV10, optB88-vdW and RPBE."}], "agreement": {"all methods but RPBE": {"on_each_member's_sign": {"agree": 5, "disagree": 0}, "on_each_pair's_order": {"agree": 9, "disagree": 0, "too_close_to_tell": 1}}, "all methods": {"on_each_member's_sign": {"agree": 5, "disagree": 0}, "on_each_pair's_order": {"agree": 9, "disagree": 0, "too_close_to_tell": 1}}, "rev-vdW-DF2 against optB88-vdW": {"on_each_member's_sign": {"agree": 5, "disagree": 0}, "on_each_pair's_order": {"agree": 9, "disagree": 0, "too_close_to_tell": 1}, "mean_difference": 5.0, "mean_absolute_difference_as_percent_of_the_mean_size": 0.8, "mean_absolute_difference_in_changes_between_members_as_percent_of_their_mean_size": 5.9}, "r²SCAN+rVV10 against optB88-vdW": {"on_each_member's_sign": {"agree": 3, "disagree": 0}, "on_each_pair's_order": {"agree": 2, "disagree": 0, "too_close_to_tell": 1}, "mean_difference": 58.3, "mean_absolute_difference_as_percent_of_the_mean_size": 10.8, "mean_absolute_difference_in_changes_between_members_as_percent_of_their_mean_size": 42.9}, "RPBE against optB88-vdW": {"on_each_member's_sign": {"agree": 2, "disagree": 0}, "on_each_pair's_order": {"agree": 1, "disagree": 0}, "mean_difference": -112.0, "mean_absolute_difference_as_percent_of_the_mean_size": 15.6}}}, {"quantity": "the lowest temperature at which one dose of the precursor by itself leaves a C atom a nm² in broken ligands, in K", "methods_and_checks": ["Our own mean-field simulations of thermal ALD on one face of the film, every 25 °C from 50 to 650 °C, with rate constants from plane-wave DFT: rev-vdW-DF2's structures and vibrations, and each functional's single points. The model has only the film's own surface and buries free carbon only where a quantity says so, so it can miss the decomposition that ends a real window. It assumes that by-products never return, so that an uphill cycle can run, that a dose of Si or B limits itself, and that just one layer of a compound film can react in a cycle, and mixes freely. It also assumes that H and a co-reactant's own species don't crowd the precursor's, though in DFT's layers they do. Many windows rest on that, so a note gives rev-vdW-DF2's value with shared crowding where it differs. Each cycle has its own list of steps, whose choice can change a carbon-bearing precursor's growth hundreds of times, and decide whether there is any. A full layer can jam, since a step's products need their whole size in it, which can give a false lack of growth. Growth can be very sensitive to those sizes: making one residue 7% smaller cut one cycle's a hundredfold, and giving fragments that differ only in H their own sizes, in place of one, moved some onsets by over 200 K, in several functionals alike. Growth counts as the film's where it's near its composition, the precursor doesn't go on depositing with its residues, and no one foreign solid stays favoured, with over one atom a nm² of its foreign elements on the face, through all the doses (in unlimited growth, the precursor's) of the last cycle, or of most of the last ones where they swing. One usually is after some dose, so a real film may be impure. Growth doesn't count as self-limited where a longer dose of the precursor, or of a co-reactant with Al or Zn, was found to raise the deposit steeply, to several layers. All four functionals put every checked deposition from a halide, a carbonyl or RuO4 too far uphill, by about half of its enthalpy's mean size, so a lack of growth, or etching, may be false even where they agree. This model missed our pass mark against published processes (70% of each outcome right, and temperatures within 50 K, better than guessing their median and 75% in order). So did an earlier version, whose cases guided its changes. It ran at its own doses, on flat faces, and is fitted to no case, but wasn't built blind to any. Growth counted, self-limited or not, at any temperature that the paper tried, unless one foreign solid stayed favoured. The figures are rev-vdW-DF2's. Its new cases are too few for a pass. Of 6 processes that grew the metal, it grew it in 3, but all of those are just old cases with one more dose. In 6 that grew an oxide or a nitride, it grew no metal, but nothing else either. For 7 precursors, its temperatures of decomposition were a mean 219 K from the published ones (42% of the absolute temperature; +162 K with its sign), or 120 K (23%; +40 K) if their carbon can become graphite, against 85 K for guessing their median. Many of the published ones are only upper bounds, and one is disputed. On the old cases, which are no test of the changes, it grew the metal in 19 of the 24 that did (RPBE in 4, and rev-vdW-DF2 in 2 if every adsorbate crowds every other), and wrongly in 3 of the 11 that didn't. It was off by 78 K (16%; +58 K) in 18 lowest reported temperatures of growth, against 47 K for guessing, and by 267 K (50%; +255 K) in 8 of decomposition, or 126 K (24%; +37 K) with graphite, against 86 K. Temperatures outside 50 to 650 °C count as those ends, and without graphite 9 of the 15 precursors didn't decompose below 650 °C. Most of the processes that grew the metal burn the ligands of Ru, Rh or Ir, and none confirms the model's growth from a chloride, or of a silicide or an aluminide. The model also missed our pass mark on published processes for Co, Cu, Ni, Pt, W and four nitrides, with no silicide or aluminide among them. They were listed beforehand, but the model was then changed after runs on closely related cycles, and a few weren't calculated. In rev-vdW-DF2 it grew the metal in 13 of 15 that did (7 if every adsorbate crowds every other, and 4 in RPBE), though two of those were only a Cu precursor's own decomposition. The count stayed at 13 until more of nitrogen's steps were added, which made it 14, but that came after these results had been seen, so the gain is no test. It grew the metal in just 2 of 12 more that had been set aside as poorer tests. It grew a conducting nitride in 2 of 10 that did, and only from 450 °C. Of 28 that gave an oxide, another nitride or nothing, it wrongly grew the conductor in 11 (4 with that crowding), and nothing in 14. With O₂ or O₃ as the only co-reactant, all 12 processes of Co, Cu, Ni and W really gave oxides, but it gave the metal in 7. It was off by a mean 122 K (23% of the absolute temperature; +89 K with its sign) in 11 lowest reported temperatures of growth, most of all on the nitrides, against 79 K for guessing their median. In 11 temperatures of decomposition, many only bounds and none on Cu or Ni, it was off by 264 K (51%; +264 K), or 135 K (26%; +84 K) with graphite, against 66 K. Those figures count as 650 °C the 2 that didn't grow below that, and the 7 that didn't decompose (1 with graphite)."], "members": [{"member": "Mo((CH3)3CN)2(N(CH3)2)2", "note": "None up to 923 K in RPBE. Perhaps lower in rev-vdW-DF2, r²SCAN+rVV10 and optB88-vdW. Any metal from the precursor by itself grows at this compound face's rates, though it would soon cover the face, so such growth may be false. The precursor's carbon has no sink in the model's main runs, so any that stays shuts the face, and limits the growth by assumption. A lack of deposition by the precursor alone, or a window's upper end, is therefore no sign that it's stable. In the other limit, if its carbon can also become graphite with no barrier, which may be too easy, the precursor alone first goes on depositing at 400 °C in rev-vdW-DF2. Near or below the simulated amounts of N*, DFT's layers rebuild the face or react, so their saturation is unsure, and a real face may go on reacting.", "rev-vdW-DF2": 323.0, "r²SCAN+rVV10": 323.0, "optB88-vdW": 323.0}, {"member": "Mo(C6H6)2", "note": "None up to 923 K in RPBE. Perhaps lower in rev-vdW-DF2, r²SCAN+rVV10 and optB88-vdW. The precursor's carbon has no sink in the model's main runs, so any that stays shuts the face, and limits the growth by assumption. A lack of deposition by the precursor alone, or a window's upper end, is therefore no sign that it's stable. In the other limit, if its carbon can also become graphite with no barrier, which may be too easy, the precursor alone first goes on depositing at 475 °C in rev-vdW-DF2.", "rev-vdW-DF2": 323.0, "r²SCAN+rVV10": 323.0, "optB88-vdW": 323.0}, {"member": "Mo(CO)6", "note": "None up to 923 K in RPBE. Any metal from the precursor by itself grows at this compound face's rates, though it would soon cover the face, so such growth may be false. The precursor's carbon has no sink in the model's main runs, so any that stays shuts the face, and limits the growth by assumption. A lack of deposition by the precursor alone, or a window's upper end, is therefore no sign that it's stable.", "rev-vdW-DF2": 748.0, "r²SCAN+rVV10": 748.0, "optB88-vdW": 748.0}, {"member": "Mo(N(CH3)2)4", "note": "None up to 923 K in RPBE. Perhaps lower in rev-vdW-DF2, r²SCAN+rVV10 and optB88-vdW. Any metal from the precursor by itself grows at this compound face's rates, though it would soon cover the face, so such growth may be false. The precursor's carbon has no sink in the model's main runs, so any that stays shuts the face, and limits the growth by assumption. A lack of deposition by the precursor alone, or a window's upper end, is therefore no sign that it's stable.", "rev-vdW-DF2": 323.0, "r²SCAN+rVV10": 323.0, "optB88-vdW": 323.0}, {"member": "MoH2Cp2", "note": "Perhaps lower in rev-vdW-DF2, r²SCAN+rVV10, optB88-vdW and RPBE. As the precursor lands, a ligand already lets go of much of its hold on the metal, so its binding includes that, and its first barriers aren't those of the whole molecule. Whether a search finds such a form is partly chance, and can make similar precursors' binding differ by over 2 eV. The precursor's carbon has no sink in the model's main runs, so any that stays shuts the face, and limits the growth by assumption. A lack of deposition by the precursor alone, or a window's upper end, is therefore no sign that it's stable. In the other limit, if its carbon can also become graphite with no barrier, which may be too easy, the precursor alone first goes on depositing at 575 °C in rev-vdW-DF2.", "rev-vdW-DF2": 323.0, "r²SCAN+rVV10": 323.0, "optB88-vdW": 323.0, "RPBE": 323.0}], "agreement": {"all methods but RPBE": {"on_each_member's_sign": {"agree": 5, "disagree": 0}, "on_each_pair's_order": {"agree": 4, "disagree": 0, "too_close_to_tell": 6}}, "all methods": {"on_each_member's_sign": {"agree": 5, "disagree": 0}, "on_each_pair's_order": {"agree": 4, "disagree": 0, "too_close_to_tell": 6}}, "r²SCAN+rVV10 against rev-vdW-DF2": {"on_each_member's_sign": {"agree": 5, "disagree": 0}, "on_each_pair's_order": {"agree": 4, "disagree": 0, "too_close_to_tell": 6}, "mean_difference": 0.0, "mean_absolute_difference_as_percent_of_the_mean_size": 0.0, "mean_absolute_difference_in_changes_between_members_as_percent_of_their_mean_size": 0.0}, "optB88-vdW against rev-vdW-DF2": {"on_each_member's_sign": {"agree": 5, "disagree": 0}, "on_each_pair's_order": {"agree": 4, "disagree": 0, "too_close_to_tell": 6}, "mean_difference": 0.0, "mean_absolute_difference_as_percent_of_the_mean_size": 0.0, "mean_absolute_difference_in_changes_between_members_as_percent_of_their_mean_size": 0.0}}}, {"quantity": "the lowest temperature at which the precursor by itself goes on depositing if its carbon can also become graphite with no barrier, in K", "methods_and_checks": ["Our own mean-field simulations of thermal ALD on one face of the film, every 25 °C from 50 to 650 °C, with rate constants from plane-wave DFT: rev-vdW-DF2's structures and vibrations, and each functional's single points. The model has only the film's own surface and buries free carbon only where a quantity says so, so it can miss the decomposition that ends a real window. It assumes that by-products never return, so that an uphill cycle can run, that a dose of Si or B limits itself, and that just one layer of a compound film can react in a cycle, and mixes freely. It also assumes that H and a co-reactant's own species don't crowd the precursor's, though in DFT's layers they do. Many windows rest on that, so a note gives rev-vdW-DF2's value with shared crowding where it differs. Each cycle has its own list of steps, whose choice can change a carbon-bearing precursor's growth hundreds of times, and decide whether there is any. A full layer can jam, since a step's products need their whole size in it, which can give a false lack of growth. Growth can be very sensitive to those sizes: making one residue 7% smaller cut one cycle's a hundredfold, and giving fragments that differ only in H their own sizes, in place of one, moved some onsets by over 200 K, in several functionals alike. Growth counts as the film's where it's near its composition, the precursor doesn't go on depositing with its residues, and no one foreign solid stays favoured, with over one atom a nm² of its foreign elements on the face, through all the doses (in unlimited growth, the precursor's) of the last cycle, or of most of the last ones where they swing. One usually is after some dose, so a real film may be impure. Growth doesn't count as self-limited where a longer dose of the precursor, or of a co-reactant with Al or Zn, was found to raise the deposit steeply, to several layers. All four functionals put every checked deposition from a halide, a carbonyl or RuO4 too far uphill, by about half of its enthalpy's mean size, so a lack of growth, or etching, may be false even where they agree. This model missed our pass mark against published processes (70% of each outcome right, and temperatures within 50 K, better than guessing their median and 75% in order). So did an earlier version, whose cases guided its changes. It ran at its own doses, on flat faces, and is fitted to no case, but wasn't built blind to any. Growth counted, self-limited or not, at any temperature that the paper tried, unless one foreign solid stayed favoured. The figures are rev-vdW-DF2's. Its new cases are too few for a pass. Of 6 processes that grew the metal, it grew it in 3, but all of those are just old cases with one more dose. In 6 that grew an oxide or a nitride, it grew no metal, but nothing else either. For 7 precursors, its temperatures of decomposition were a mean 219 K from the published ones (42% of the absolute temperature; +162 K with its sign), or 120 K (23%; +40 K) if their carbon can become graphite, against 85 K for guessing their median. Many of the published ones are only upper bounds, and one is disputed. On the old cases, which are no test of the changes, it grew the metal in 19 of the 24 that did (RPBE in 4, and rev-vdW-DF2 in 2 if every adsorbate crowds every other), and wrongly in 3 of the 11 that didn't. It was off by 78 K (16%; +58 K) in 18 lowest reported temperatures of growth, against 47 K for guessing, and by 267 K (50%; +255 K) in 8 of decomposition, or 126 K (24%; +37 K) with graphite, against 86 K. Temperatures outside 50 to 650 °C count as those ends, and without graphite 9 of the 15 precursors didn't decompose below 650 °C. Most of the processes that grew the metal burn the ligands of Ru, Rh or Ir, and none confirms the model's growth from a chloride, or of a silicide or an aluminide. The model also missed our pass mark on published processes for Co, Cu, Ni, Pt, W and four nitrides, with no silicide or aluminide among them. They were listed beforehand, but the model was then changed after runs on closely related cycles, and a few weren't calculated. In rev-vdW-DF2 it grew the metal in 13 of 15 that did (7 if every adsorbate crowds every other, and 4 in RPBE), though two of those were only a Cu precursor's own decomposition. The count stayed at 13 until more of nitrogen's steps were added, which made it 14, but that came after these results had been seen, so the gain is no test. It grew the metal in just 2 of 12 more that had been set aside as poorer tests. It grew a conducting nitride in 2 of 10 that did, and only from 450 °C. Of 28 that gave an oxide, another nitride or nothing, it wrongly grew the conductor in 11 (4 with that crowding), and nothing in 14. With O₂ or O₃ as the only co-reactant, all 12 processes of Co, Cu, Ni and W really gave oxides, but it gave the metal in 7. It was off by a mean 122 K (23% of the absolute temperature; +89 K with its sign) in 11 lowest reported temperatures of growth, most of all on the nitrides, against 79 K for guessing their median. In 11 temperatures of decomposition, many only bounds and none on Cu or Ni, it was off by 264 K (51%; +264 K), or 135 K (26%; +84 K) with graphite, against 66 K. Those figures count as 650 °C the 2 that didn't grow below that, and the 7 that didn't decompose (1 with graphite)."], "members": [{"member": "Mo((CH3)3CN)2(N(CH3)2)2", "note": "No temperature can be given in RPBE. Any metal from the precursor by itself grows at this compound face's rates, though it would soon cover the face, so such growth may be false. The precursor's carbon has no sink in the model's main runs, so any that stays shuts the face, and limits the growth by assumption. A lack of deposition by the precursor alone, or a window's upper end, is therefore no sign that it's stable. In the other limit, if its carbon can also become graphite with no barrier, which may be too easy, the precursor alone first goes on depositing at 400 °C in rev-vdW-DF2. Near or below the simulated amounts of N*, DFT's layers rebuild the face or react, so their saturation is unsure, and a real face may go on reacting.", "rev-vdW-DF2": 673.0, "r²SCAN+rVV10": 873.0, "optB88-vdW": 673.0}, {"member": "Mo(C6H6)2", "note": "No temperature can be given in RPBE. With shared crowding, 723 K. The precursor's carbon has no sink in the model's main runs, so any that stays shuts the face, and limits the growth by assumption. A lack of deposition by the precursor alone, or a window's upper end, is therefore no sign that it's stable. In the other limit, if its carbon can also become graphite with no barrier, which may be too easy, the precursor alone first goes on depositing at 475 °C in rev-vdW-DF2.", "rev-vdW-DF2": 748.0, "r²SCAN+rVV10": 823.0, "optB88-vdW": 748.0}, {"member": "Mo(CO)6", "note": "No temperature can be given in RPBE. Any metal from the precursor by itself grows at this compound face's rates, though it would soon cover the face, so such growth may be false. The precursor's carbon has no sink in the model's main runs, so any that stays shuts the face, and limits the growth by assumption. A lack of deposition by the precursor alone, or a window's upper end, is therefore no sign that it's stable.", "rev-vdW-DF2": 498.0, "r²SCAN+rVV10": 523.0, "optB88-vdW": 498.0}, {"member": "Mo(N(CH3)2)4", "note": "No temperature can be given in RPBE. Any metal from the precursor by itself grows at this compound face's rates, though it would soon cover the face, so such growth may be false. The precursor's carbon has no sink in the model's main runs, so any that stays shuts the face, and limits the growth by assumption. A lack of deposition by the precursor alone, or a window's upper end, is therefore no sign that it's stable.", "rev-vdW-DF2": 498.0, "r²SCAN+rVV10": 523.0, "optB88-vdW": 473.0}, {"member": "MoH2Cp2", "note": "No temperature can be given in r²SCAN+rVV10. As the precursor lands, a ligand already lets go of much of its hold on the metal, so its binding includes that, and its first barriers aren't those of the whole molecule. Whether a search finds such a form is partly chance, and can make similar precursors' binding differ by over 2 eV. The precursor's carbon has no sink in the model's main runs, so any that stays shuts the face, and limits the growth by assumption. A lack of deposition by the precursor alone, or a window's upper end, is therefore no sign that it's stable. In the other limit, if its carbon can also become graphite with no barrier, which may be too easy, the precursor alone first goes on depositing at 575 °C in rev-vdW-DF2.", "rev-vdW-DF2": 848.0, "optB88-vdW": 873.0, "RPBE": 823.0}], "agreement": {"all methods but RPBE": {"on_each_member's_sign": {"agree": 5, "disagree": 0}, "on_each_pair's_order": {"agree": 8, "disagree": 1, "too_close_to_tell": 1}}, "all methods": {"on_each_member's_sign": {"agree": 5, "disagree": 0}, "on_each_pair's_order": {"agree": 8, "disagree": 1, "too_close_to_tell": 1}}, "optB88-vdW against rev-vdW-DF2": {"on_each_member's_sign": {"agree": 5, "disagree": 0}, "on_each_pair's_order": {"agree": 9, "disagree": 0, "too_close_to_tell": 1}, "mean_difference": 0.0, "mean_absolute_difference_as_percent_of_the_mean_size": 1.5, "mean_absolute_difference_in_changes_between_members_as_percent_of_their_mean_size": 10.5}, "r²SCAN+rVV10 against rev-vdW-DF2": {"on_each_member's_sign": {"agree": 4, "disagree": 0}, "on_each_pair's_order": {"agree": 4, "disagree": 1, "too_close_to_tell": 1}, "mean_difference": 81.2, "mean_absolute_difference_as_percent_of_the_mean_size": 13.4, "mean_absolute_difference_in_changes_between_members_as_percent_of_their_mean_size": 62.2}}}, {"quantity": "the width of the film's window of self-limited growth up to 400 °C, in K (25 for each temperature in it)", "methods_and_checks": ["Our own mean-field simulations of thermal ALD on one face of the film, every 25 °C from 50 to 650 °C, with rate constants from plane-wave DFT: rev-vdW-DF2's structures and vibrations, and each functional's single points. The model has only the film's own surface and buries free carbon only where a quantity says so, so it can miss the decomposition that ends a real window. It assumes that by-products never return, so that an uphill cycle can run, that a dose of Si or B limits itself, and that just one layer of a compound film can react in a cycle, and mixes freely. It also assumes that H and a co-reactant's own species don't crowd the precursor's, though in DFT's layers they do. Many windows rest on that, so a note gives rev-vdW-DF2's value with shared crowding where it differs. Each cycle has its own list of steps, whose choice can change a carbon-bearing precursor's growth hundreds of times, and decide whether there is any. A full layer can jam, since a step's products need their whole size in it, which can give a false lack of growth. Growth can be very sensitive to those sizes: making one residue 7% smaller cut one cycle's a hundredfold, and giving fragments that differ only in H their own sizes, in place of one, moved some onsets by over 200 K, in several functionals alike. Growth counts as the film's where it's near its composition, the precursor doesn't go on depositing with its residues, and no one foreign solid stays favoured, with over one atom a nm² of its foreign elements on the face, through all the doses (in unlimited growth, the precursor's) of the last cycle, or of most of the last ones where they swing. One usually is after some dose, so a real film may be impure. Growth doesn't count as self-limited where a longer dose of the precursor, or of a co-reactant with Al or Zn, was found to raise the deposit steeply, to several layers. All four functionals put every checked deposition from a halide, a carbonyl or RuO4 too far uphill, by about half of its enthalpy's mean size, so a lack of growth, or etching, may be false even where they agree. This model missed our pass mark against published processes (70% of each outcome right, and temperatures within 50 K, better than guessing their median and 75% in order). So did an earlier version, whose cases guided its changes. It ran at its own doses, on flat faces, and is fitted to no case, but wasn't built blind to any. Growth counted, self-limited or not, at any temperature that the paper tried, unless one foreign solid stayed favoured. The figures are rev-vdW-DF2's. Its new cases are too few for a pass. Of 6 processes that grew the metal, it grew it in 3, but all of those are just old cases with one more dose. In 6 that grew an oxide or a nitride, it grew no metal, but nothing else either. For 7 precursors, its temperatures of decomposition were a mean 219 K from the published ones (42% of the absolute temperature; +162 K with its sign), or 120 K (23%; +40 K) if their carbon can become graphite, against 85 K for guessing their median. Many of the published ones are only upper bounds, and one is disputed. On the old cases, which are no test of the changes, it grew the metal in 19 of the 24 that did (RPBE in 4, and rev-vdW-DF2 in 2 if every adsorbate crowds every other), and wrongly in 3 of the 11 that didn't. It was off by 78 K (16%; +58 K) in 18 lowest reported temperatures of growth, against 47 K for guessing, and by 267 K (50%; +255 K) in 8 of decomposition, or 126 K (24%; +37 K) with graphite, against 86 K. Temperatures outside 50 to 650 °C count as those ends, and without graphite 9 of the 15 precursors didn't decompose below 650 °C. Most of the processes that grew the metal burn the ligands of Ru, Rh or Ir, and none confirms the model's growth from a chloride, or of a silicide or an aluminide. The model also missed our pass mark on published processes for Co, Cu, Ni, Pt, W and four nitrides, with no silicide or aluminide among them. They were listed beforehand, but the model was then changed after runs on closely related cycles, and a few weren't calculated. In rev-vdW-DF2 it grew the metal in 13 of 15 that did (7 if every adsorbate crowds every other, and 4 in RPBE), though two of those were only a Cu precursor's own decomposition. The count stayed at 13 until more of nitrogen's steps were added, which made it 14, but that came after these results had been seen, so the gain is no test. It grew the metal in just 2 of 12 more that had been set aside as poorer tests. It grew a conducting nitride in 2 of 10 that did, and only from 450 °C. Of 28 that gave an oxide, another nitride or nothing, it wrongly grew the conductor in 11 (4 with that crowding), and nothing in 14. With O₂ or O₃ as the only co-reactant, all 12 processes of Co, Cu, Ni and W really gave oxides, but it gave the metal in 7. It was off by a mean 122 K (23% of the absolute temperature; +89 K with its sign) in 11 lowest reported temperatures of growth, most of all on the nitrides, against 79 K for guessing their median. In 11 temperatures of decomposition, many only bounds and none on Cu or Ni, it was off by 264 K (51%; +264 K), or 135 K (26%; +84 K) with graphite, against 66 K. Those figures count as 650 °C the 2 that didn't grow below that, and the 7 that didn't decompose (1 with graphite)."], "members": [{"member": "Mo((CH3)3CN)2(N(CH3)2)2", "note": "Any metal from the precursor by itself grows at this compound face's rates, though it would soon cover the face, so such growth may be false. The precursor's carbon has no sink in the model's main runs, so any that stays shuts the face, and limits the growth by assumption. A lack of deposition by the precursor alone, or a window's upper end, is therefore no sign that it's stable. In the other limit, if its carbon can also become graphite with no barrier, which may be too easy, the precursor alone first goes on depositing at 400 °C in rev-vdW-DF2. Near or below the simulated amounts of N*, DFT's layers rebuild the face or react, so their saturation is unsure, and a real face may go on reacting.", "rev-vdW-DF2": 0.0, "r²SCAN+rVV10": 0.0, "optB88-vdW": 0.0, "RPBE": 0.0}, {"member": "Mo(C6H6)2", "note": "The precursor's carbon has no sink in the model's main runs, so any that stays shuts the face, and limits the growth by assumption. A lack of deposition by the precursor alone, or a window's upper end, is therefore no sign that it's stable. In the other limit, if its carbon can also become graphite with no barrier, which may be too easy, the precursor alone first goes on depositing at 475 °C in rev-vdW-DF2.", "rev-vdW-DF2": 0.0, "r²SCAN+rVV10": 0.0, "optB88-vdW": 0.0, "RPBE": 0.0}, {"member": "Mo(CO)6", "note": "Any metal from the precursor by itself grows at this compound face's rates, though it would soon cover the face, so such growth may be false. The precursor's carbon has no sink in the model's main runs, so any that stays shuts the face, and limits the growth by assumption. A lack of deposition by the precursor alone, or a window's upper end, is therefore no sign that it's stable. Growth counts as self-limited at 400 °C in r²SCAN+rVV10, though it's unlimited at a lower temperature. Only thresholds tell the two apart, so it may still rise in step with the dose. In rev-vdW-DF2 at 400 °C a dose converts or removes nearly all of the main solid in the one layer within reach, so with a deeper reach it might go on.", "rev-vdW-DF2": 0.0, "r²SCAN+rVV10": 0.0, "optB88-vdW": 0.0, "RPBE": 0.0}, {"member": "Mo(N(CH3)2)4", "note": "Any metal from the precursor by itself grows at this compound face's rates, though it would soon cover the face, so such growth may be false. The precursor's carbon has no sink in the model's main runs, so any that stays shuts the face, and limits the growth by assumption. A lack of deposition by the precursor alone, or a window's upper end, is therefore no sign that it's stable. Only thresholds tell the two apart, so it may still rise in step with the dose.", "rev-vdW-DF2": 0.0, "r²SCAN+rVV10": 0.0, "optB88-vdW": 0.0, "RPBE": 0.0}, {"member": "Mo(PF3)6", "rev-vdW-DF2": 0.0, "r²SCAN+rVV10": 0.0, "optB88-vdW": 0.0, "RPBE": 0.0}, {"member": "MoBr4", "note": "With shared crowding, 50 K. Any metal from the precursor by itself grows at this compound face's rates, though it would soon cover the face, so such growth may be false. That rate is an upper bound, and the pressure can be several powers of ten off, so any etching, onset or end of growth there is unsure."}, {"member": "MoCl4", "note": "That rate is an upper bound, and the pressure can be several powers of ten off, so any etching, onset or end of growth there is unsure."}, {"member": "MoCl5", "note": "At 375 °C rev-vdW-DF2 favours solid MoCl2 after MoCl5, by 0.45 eV an atom. The model keeps such atoms on top, for another dose to remove, so a real film may be less pure, or that solid. MoCl4 leaves as fast as its vapour pressure in the model allows at 50 to 75 °C in optB88-vdW. That rate is an upper bound, and the pressure can be several powers of ten off, so any etching, onset or end of growth there is unsure. Up to 400 °C the film is etched as MoCl4 in only some functionals (375 to 400 °C in RPBE), so that may be their error.", "r²SCAN+rVV10": 0.0, "RPBE": 0.0}, {"member": "MoF5", "note": "Any metal from the precursor by itself grows at this compound face's rates, though it would soon cover the face, so such growth may be false. That rate is an upper bound, and the pressure can be several powers of ten off, so any etching, onset or end of growth there is unsure."}, {"member": "MoF6", "note": "The model keeps such atoms on top, for another dose to remove, so a real film may be less pure, or that solid. That rate is an upper bound, and the pressure can be several powers of ten off, so any etching, onset or end of growth there is unsure. Near or below the simulated amounts of F*, DFT's layers rebuild the face or react, so their saturation is unsure, and a real face may go on reacting."}, {"member": "MoH2Cp2", "note": "As the precursor lands, a ligand already lets go of much of its hold on the metal, so its binding includes that, and its first barriers aren't those of the whole molecule. Whether a search finds such a form is partly chance, and can make similar precursors' binding differ by over 2 eV. The precursor's carbon has no sink in the model's main runs, so any that stays shuts the face, and limits the growth by assumption. A lack of deposition by the precursor alone, or a window's upper end, is therefore no sign that it's stable. In the other limit, if its carbon can also become graphite with no barrier, which may be too easy, the precursor alone first goes on depositing at 575 °C in rev-vdW-DF2.", "rev-vdW-DF2": 0.0, "r²SCAN+rVV10": 0.0, "optB88-vdW": 0.0, "RPBE": 0.0}, {"member": "MoI4", "note": "With shared crowding, 0 K. Any metal from the precursor by itself grows at this compound face's rates, though it would soon cover the face, so such growth may be false. MoI3 leaves as fast as its vapour pressure in the model allows at 400 to 475 °C in rev-vdW-DF2; 425 to 575 °C in r²SCAN+rVV10; 425 to 500 °C in optB88-vdW. That rate is an upper bound, and the pressure can be several powers of ten off, so any etching, onset or end of growth there is unsure. In rev-vdW-DF2 MoI4's dose is over 10,000 times its vapour pressure at 50 to 75 °C, so it would probably just condense there. The model doesn't let it, so any growth there may be false."}, {"member": "MoO2Br2", "note": "MoO2Br or SiO leaves as fast as its vapour pressure in the model allows at 550 to 650 °C in rev-vdW-DF2; 500 and 550 to 650 °C in optB88-vdW; 425 to 550 °C in RPBE. That rate is an upper bound, and the pressure can be several powers of ten off, so any etching, onset or end of growth there is unsure.", "rev-vdW-DF2": 0.0, "r²SCAN+rVV10": 0.0, "optB88-vdW": 0.0, "RPBE": 0.0}, {"member": "MoO2Cl2", "note": "SiO leaves as fast as its vapour pressure in the model allows at 550 to 650 °C in rev-vdW-DF2; 550 to 650 °C in optB88-vdW; 425 to 550 °C in RPBE. That rate is an upper bound, and the pressure can be several powers of ten off, so any etching, onset or end of growth there is unsure. At 400 °C in RPBE the cycles don't settle, but swing, and their mean is given. Such swings need the model's uniform layer, and may not be real.", "rev-vdW-DF2": 0.0, "r²SCAN+rVV10": 0.0, "optB88-vdW": 0.0, "RPBE": 0.0}, {"member": "MoOCl4", "note": "MoOCl3 or SiO leaves as fast as its vapour pressure in the model allows at 550 to 650 °C in rev-vdW-DF2; 50 and 550 to 650 °C in optB88-vdW; 425 to 525 °C in RPBE. That rate is an upper bound, and the pressure can be several powers of ten off, so any etching, onset or end of growth there is unsure.", "rev-vdW-DF2": 0.0, "r²SCAN+rVV10": 0.0, "optB88-vdW": 0.0, "RPBE": 0.0}]}]}